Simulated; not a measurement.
{"material": "Fm-3m YSb(100) on Fddd RuAl₂(111)", "family": "metals on semiconductors and insulators", "design": {"substrate": "RuAl2", "film": "YSb", "fit": 1}, "method": "One abrupt interface between two stoichiometric slabs in vacuum, at 0 K, with the film strained to the substrate. Indices are on the axes of each space group's standard setting. Each crystal was relaxed beforehand in r²SCAN+rVV10 in VASP. The learned potential PET-MAD ranked its faces and endings, and with D3 chose the arrangement, and but for magnetic metals and some other magnets set the film's thinning and inner displacements and each slab's far face, which DFT holds as they are. r²SCAN+rVV10 in our DFT code (PAW, 480 eV, dipole correction) relaxed up to 6 Å on each side of the interface, and the same atoms of each slab alone, for up to three pairs of endings. The values are those of the pair with the highest work of separation less the cost of its two cuts, which is the potential's less what the bare slabs gain in DFT. Band edges are those of the unstrained bulk crystals in HSE06, plus any spin–orbit shift from r²SCAN in VASP, lined up by the atoms' potentials in each slab's middle, and followed to the interface along any field there.", "check_against_measurements": {"summary": "The barriers were compared with published measurements on 249 pairs, whatever face was measured and with a pair's two barriers related by its measured gap, and were 0.45 eV off for electrons and 0.53 for holes (root mean square), with the largest misses on wide gaps. Their differences between two substrates under one metal beat predicting none, though for electrons only narrowly without the gaps of over 5 eV, but those between two metals on one substrate didn't: they were 0.44 eV off against 0.38, though 70% of those measured at 0.2 eV or more had the right sign. The works were compared with those of 62 pairs, mostly from liquid drops on ceramics or glass and then raised by 28% (the median by which the solid metals' calculated surface energies exceed their liquids' measured surface tensions), and were 0.76 J/m² too high on average, most of all on nitrides, SiC and diamond, and their differences were worse than predicting none (1.04 against 0.54 J/m²). The dipole is unchecked. Where two metals' barriers were calculated to differ by 0.65 eV or more, the measured difference was typically a third of that, so a ranking of metals is the calculation's, and may not hold in real contacts. The 25 electron barriers that were calculated at 0.6 eV or less, with 1.5 eV or more for holes, were 0.5 eV too low on average. About a fifth of the library was added after this comparison: most of its magnets, ordered alloys and semimetals, every crystal of over 24 atoms, and those with Pr, Nd or a noble gas. Eleven electron barriers with those metals, seven of them Cr's, were then 0.77 eV off, or 0.43 without Cr on BN, which was 2.2 eV too low. Three more were stopped unfinished.", "properties": {"electron barrier": {"bar": "missed, with an error in a change of substrate of 0.63 eV, against a bar of 0.40 and 1.31 for predicting no change", "least_change_taken_as_resolved": "0.65 eV"}, "hole barrier": {"bar": "missed, with an error in a change of substrate of 0.80 eV, against a bar of 0.40 and 1.71 for predicting no change", "least_change_taken_as_resolved": "0.8 eV"}}, "failed": {"a barrier's change between two metals on one substrate": "an error of 0.44 eV, against a bar of 0.40 and 0.38 for predicting no change", "work of separation": "an error in a change of 1.04 J/m², against a bar of 0.45 and 0.54 for predicting no change"}}, "known_limit": "Against measurements of liquid metals on crystals with a gap, this method's works of separation did worse than predicting no change. They are those of ideal, clean faces, and can be many times the measured ones, above all on diamond, SiC and nitrides.", "warnings": ["Nothing tests how far the two crystals would react in time, or whether this interface could be grown. Other faces, endings or oxygen contents can give very different values."], "caution": "Some of these results are doubtful; see the notes after them.", "substrate": {"formula": "RuAl2", "space_group": "Fddd", "lattice_lengths_A": [4.699, 7.963, 8.772], "face": "(111)", "cells_in_the_ending": 1, "outer_planes_before_relaxing": "Al, RuAl at 1.1 Å, RuAl at 2.3 Å", "on_the_relaxed_bare_face": "each element's outermost atom lies at a depth of 0.0 Å for Al and 1.1 Å for Ru", "hse06_gap_eV": 0.59, "r2scan_rvv10_gap_without_spin_orbit_coupling_eV": 0.18, "spin_orbit_coupling_included": true, "bare_ionisation_energy_eV": 4.05, "bare_electron_affinity_eV": 3.46}, "film": {"formula": "YSb", "space_group": "Fm-3m", "lattice_lengths_A": [6.192, 6.192, 6.192], "face": "(100)", "cells_in_the_ending": 1, "outer_planes_before_relaxing": "YSb, YSb at 3.1 Å", "on_the_relaxed_bare_face": "each element's outermost atom lies at a depth of 0.0 Å for Sb and 0.2 Å for Y", "note": "The lattice lengths are the unstrained crystal's, and the bare levels the strained film's.", "bare_work_function_eV": 4.04}, "fit": "7 cells of YSb(100) on 6 of RuAl₂(111), with [01-3] along [10-1], in 134.0 Å² and 272 atoms; the film is strained by +2.1% and −2.2% in the plane and +0.2% along its normal", "values": {"electron_barrier_eV": 0.87, "hole_barrier_eV": -0.28, "work_of_separation_J_per_m2": 1.3, "shortest_distance_across_A": 2.58, "interface_dipole_eV": -0.29}, "standard_errors": {"electron_barrier_eV": 0.28, "hole_barrier_eV": 0.28, "interface_dipole_eV": 0.28}, "definitions": {"electron_barrier_eV": "The substrate's conduction edge less the Fermi level.", "hole_barrier_eV": "The Fermi level less the substrate's valence edge.", "work_of_separation_J_per_m2": "The energy to part the interface into two relaxed slabs, with the film still strained.", "shortest_distance_across_A": "The shortest distance between an atom of the substrate and one of the film.", "interface_dipole_eV": "How far joining raises the film's levels against the substrate's, from where a common vacuum level puts them.", "standard_errors": "Rough allowances for tied endings, a field in a slab, charge in r²SCAN's bands or a semimetal's gap on the k-mesh. They aren't statistical, and leave out the method's own error."}, "search": ["the learned potential PET-MAD, with D3's dispersion, relaxed 32 placings, and has a work of separation of 1.33 J/m² for this one", "RuAl₂ ends, before relaxing and in one cell of its face, in Al, RuAl at 1.1 Å, RuAl at 2.3 Å", "YSb ends, before relaxing and in one cell of its face, in YSb, YSb at 3.1 Å"], "other_endings": [], "bonding": "shortest distance across 2.58 Å (Sb–Al, the film's atom first); contacts within 1.17 times their covalent radii and 0.7 Å of both atoms' shortest: Sb–Al 6.0 per nm² at 2.58–3.03 Å, Y–Al 7.5 per nm² at 2.92–3.62 Å, Sb–Ru 1.5 per nm² at 2.96–3.12 Å, Y–Ru 2.2 per nm² at 3.32–3.83 Å", "structure": {"cell_A": [[2.388, 9.661, 0.0], [-12.675, 4.83, 0.0], [0.0, 0.0, 46.08]], "symbols": "Al Al Ru Ru Al Al Al Al Ru Ru Al Al Al Al Ru Ru Al Al Al Al Ru Ru Al Al Al Al Ru Ru Al Al Al Al Ru Ru Al Al Al Al Ru Ru Al Al Al Al Ru Ru Al Al Al Al Ru Ru Al Al Al Al Ru Ru Al Al Al Al Ru Ru Al Al Al Al Ru Ru Al Al Al Al Ru Ru Al Al Al Al Ru Ru Al Al Al Al Ru Ru Al Al Al Al Ru Ru Al Al Al Al Ru Ru Al Al Al Al Ru Ru Al Al Al Al Ru Ru Al Al Al Al Ru Ru Al Al Al Al Ru Ru Al Al Al Al Ru Ru Al Al Al Al Ru Ru Al Al Al Al Ru Ru Al Al Al Al Ru Ru Al Al Al Al Ru Ru Al Al Al Al Ru Ru Al Al Al Al Ru Ru Al Al Al Al Ru Ru Al Al Al Al Ru Ru Al Al Al Al Ru Ru Al Al Al Al Ru Ru Al Al Al Al Ru Ru Al Al Al Al Ru Ru Al Al Al Al Ru Ru Al Al Al Al Ru Ru Al Al Y Sb Y Sb Y Sb Y Sb Y Sb Y Sb Y Sb Y Sb Y Sb Y Sb Y Sb Y Sb Y Sb Y Sb Y Sb Y Sb Y Sb Y Sb Y Sb Y Sb Y Sb Y Sb Y Sb Y Sb Y Sb Y Sb Y Sb Y Sb", "substrate_atoms": 216, "positions_from_the_learned_potential_A": [[-5.37, 7.77, 6.55], [-4.06, 5.03, 7.17], [-3.09, 7.37, 7.6], [-5.37, 9.3, 8.57], [-5.39, 6.69, 8.82], [-3.1, 8.78, 9.67], [-7.68, 6.21, 10.04], [-5.38, 8.19, 10.94], [-5.43, 5.64, 11.28], [-3.12, 7.63, 12.17], [-7.8, 5.08, 12.47], [-5.49, 7.07, 13.38], [-4.26, 9.33, 13.72], [-3.14, 6.49, 14.64], [-6.63, 8.77, 14.93], [-5.51, 5.93, 15.85], [-4.37, 8.21, 16.14], [-7.87, 5.38, 17.06], [-6.65, 7.64, 17.4], [-4.34, 9.63, 18.31], [-4.39, 7.08, 18.61], [-6.7, 9.07, 19.52], [-6.76, 6.52, 19.82], [-4.45, 8.51, 20.73], [-4.41, 5.94, 21.07], [-6.73, 7.93, 21.99], [-6.78, 5.38, 22.28], [-4.49, 7.37, 23.18], [-3.35, 9.64, 23.47], [-6.83, 6.84, 24.46], [-5.62, 9.08, 24.76], [-4.5, 6.26, 25.79], [-3.36, 8.52, 25.83], [-6.77, 5.63, 26.96], [-5.79, 8.02, 27.25], [-4.55, 4.61, 27.95], [-6.56, 2.94, 6.55], [-2.86, 9.86, 7.17], [-4.29, 2.54, 7.6], [-6.57, 4.47, 8.57], [-4.2, 11.52, 8.82], [-4.29, 3.95, 9.67], [-6.49, 11.04, 10.04], [-6.57, 3.36, 10.94], [-4.23, 10.47, 11.28], [-4.31, 2.8, 12.17], [-6.6, 9.91, 12.47], [-4.29, 11.9, 13.38], [-5.45, 4.5, 13.72], [-4.34, 1.66, 14.64], [-7.82, 3.94, 14.93], [-4.31, 10.76, 15.85], [-5.56, 3.38, 16.14], [-6.68, 10.21, 17.06], [-5.45, 12.47, 17.4], [-5.53, 4.8, 18.31], [-5.59, 2.25, 18.61], [-7.9, 4.24, 19.52], [-5.56, 11.35, 19.82], [-5.64, 3.68, 20.73], [-3.22, 10.77, 21.07], [-7.92, 3.1, 21.99], [-5.59, 10.21, 22.28], [-5.66, 2.54, 23.16], [-4.51, 4.85, 23.51], [-5.62, 11.64, 24.39], [-6.81, 4.27, 24.72], [-3.28, 11.1, 25.56], [-4.53, 3.68, 25.79], [-5.59, 10.52, 26.83], [-6.91, 3.12, 27.09], [-3.32, 9.99, 27.8], [-0.75, 7.77, 6.55], [0.57, 5.03, 7.17], [1.53, 7.37, 7.6], [-0.75, 9.3, 8.57], [-0.77, 6.69, 8.82], [1.53, 8.78, 9.67], [-3.06, 6.21, 10.04], [-0.76, 8.19, 10.94], [-0.81, 5.64, 11.28], [1.5, 7.63, 12.17], [-3.18, 5.08, 12.47], [-0.86, 7.07, 13.38], [0.36, 9.33, 13.72], [1.48, 6.49, 14.64], [-2.0, 8.77, 14.93], [-0.89, 5.93, 15.85], [0.25, 8.21, 16.14], [-3.25, 5.38, 17.06], [-2.03, 7.64, 17.4], [0.29, 9.63, 18.31], [0.23, 7.08, 18.61], [-2.08, 9.07, 19.52], [-2.13, 6.52, 19.82], [0.18, 8.51, 20.73], [0.21, 5.94, 21.07], [-2.1, 7.93, 21.99], [-2.16, 5.38, 22.28], [0.14, 7.36, 23.18], [1.28, 9.64, 23.49], [-2.25, 6.78, 24.41], [-1.01, 9.03, 24.73], [0.08, 6.29, 25.72], [1.26, 8.53, 25.95], [-2.21, 5.57, 26.96], [-1.24, 8.02, 27.26], [0.13, 5.01, 27.94], [-1.94, 2.94, 6.55], [1.76, 9.86, 7.17], [0.34, 2.54, 7.6], [-1.95, 4.47, 8.57], [-1.96, 1.86, 8.82], [0.33, 3.95, 9.67], [-1.87, 11.04, 10.04], [-1.95, 3.36, 10.94], [-2.0, 0.81, 11.28], [0.31, 2.8, 12.17], [-1.98, 9.91, 12.47], [-2.06, 2.24, 13.38], [-0.83, 4.5, 13.72], [0.29, 1.66, 14.64], [-3.2, 3.94, 14.93], [-2.08, 1.1, 15.85], [-0.94, 3.38, 16.14], [-2.06, 10.21, 17.06], [-3.22, 2.81, 17.4], [-0.91, 4.8, 18.31], [-0.96, 2.25, 18.61], [-3.27, 4.24, 19.52], [-3.33, 1.69, 19.82], [-1.02, 3.68, 20.73], [-0.99, 1.11, 21.07], [-3.3, 3.1, 21.99], [-0.96, 10.21, 22.28], [-1.03, 2.53, 23.17], [0.11, 4.83, 23.53], [-3.37, 1.95, 24.38], [-2.17, 4.22, 24.75], [-1.04, 1.43, 25.61], [0.09, 3.69, 25.88], [-1.03, 10.45, 26.75], [-2.38, 3.05, 27.15], [-1.13, 0.45, 27.92], [-9.99, 7.77, 6.55], [-8.68, 5.03, 7.17], [-7.71, 7.37, 7.6], [-10.0, 9.3, 8.57], [-10.01, 6.69, 8.82], [-7.72, 8.78, 9.67], [-12.31, 6.21, 10.04], [-10.0, 8.19, 10.94], [-10.05, 5.64, 11.28], [-7.74, 7.63, 12.17], [-12.42, 5.08, 12.47], [-10.11, 7.07, 13.38], [-8.88, 9.33, 13.72], [-7.77, 6.49, 14.64], [-11.25, 8.77, 14.93], [-10.13, 5.93, 15.85], [-8.99, 8.21, 16.14], [-12.5, 5.38, 17.06], [-11.27, 7.64, 17.4], [-8.96, 9.63, 18.31], [-9.01, 7.08, 18.61], [-11.33, 9.07, 19.52], [-11.38, 6.52, 19.82], [-9.07, 8.51, 20.73], [-9.04, 5.94, 21.07], [-11.35, 7.93, 21.99], [-11.4, 5.38, 22.28], [-9.08, 7.38, 23.19], [-7.95, 9.64, 23.5], [-11.43, 6.79, 24.41], [-10.22, 9.04, 24.8], [-9.1, 6.33, 25.74], [-7.94, 8.62, 25.98], [-11.41, 5.65, 26.84], [-10.46, 7.98, 27.34], [-9.26, 4.9, 27.89], [-8.8, 12.6, 6.55], [-7.49, 9.86, 7.17], [-6.52, 12.2, 7.6], [-11.19, 4.47, 8.57], [-8.82, 11.52, 8.82], [-8.91, 3.95, 9.67], [-11.11, 11.04, 10.04], [-8.81, 13.02, 10.94], [-8.86, 10.47, 11.28], [-6.55, 12.46, 12.17], [-11.23, 9.91, 12.47], [-8.92, 11.9, 13.38], [-10.08, 4.5, 13.72], [-6.57, 11.32, 14.64], [-10.05, 13.6, 14.93], [-8.94, 10.76, 15.85], [-7.8, 13.05, 16.14], [-11.3, 10.21, 17.06], [-10.08, 12.47, 17.4], [-10.15, 4.8, 18.31], [-7.82, 11.91, 18.61], [-10.13, 13.9, 19.52], [-10.19, 11.35, 19.82], [-7.87, 13.34, 20.73], [-7.84, 10.77, 21.07], [-10.15, 12.76, 21.99], [-10.21, 10.21, 22.28], [-7.9, 12.21, 23.18], [-9.15, 4.85, 23.52], [-10.34, 11.63, 24.41], [-9.06, 13.87, 24.77], [-7.98, 11.18, 25.52], [-9.12, 3.69, 25.85], [-10.26, 10.51, 26.83], [-9.31, 12.87, 27.33], [-7.91, 10.54, 27.85], [-8.36, 12.21, 39.28], [-8.13, 9.11, 39.53], [-8.13, 9.11, 36.37], [-8.35, 12.21, 36.29], [-8.36, 12.21, 33.23], [-8.13, 9.09, 33.27], [-8.25, 8.99, 30.27], [-8.29, 12.22, 30.15], [1.04, 10.14, 39.28], [1.26, 7.04, 39.53], [1.26, 7.04, 36.37], [1.04, 10.14, 36.29], [1.07, 10.14, 33.39], [1.26, 7.03, 33.16], [1.39, 7.09, 29.94], [1.05, 10.15, 30.49], [-11.19, 8.76, 39.28], [-10.97, 5.66, 39.53], [-10.97, 5.65, 36.37], [-11.19, 8.76, 36.29], [-11.21, 8.76, 33.27], [-10.94, 5.66, 33.2], [-11.12, 5.73, 30.0], [-11.27, 8.78, 30.17], [-4.63, 3.24, 39.28], [-2.02, 9.8, 39.53], [-2.02, 9.8, 36.37], [-4.63, 3.24, 36.29], [-4.64, 3.28, 33.29], [-2.03, 9.81, 33.31], [-1.87, 9.82, 30.32], [-4.66, 3.25, 30.28], [-1.8, 6.69, 39.28], [-1.57, 3.58, 39.53], [-1.57, 3.58, 36.37], [-1.79, 6.69, 36.29], [-1.77, 6.71, 33.2], [-1.59, 3.62, 33.29], [-1.67, 3.61, 30.26], [-1.74, 6.7, 29.75], [-7.91, 6.0, 39.28], [-5.3, 12.56, 39.53], [-5.3, 12.56, 36.37], [-7.91, 6.0, 36.29], [-7.92, 5.96, 33.19], [-5.3, 12.55, 33.22], [-5.28, 12.52, 30.13], [-7.85, 5.97, 29.88], [-5.08, 9.45, 39.28], [-4.85, 6.35, 39.53], [-4.85, 6.34, 36.37], [-5.07, 9.45, 36.29], [-5.08, 9.47, 33.18], [-4.85, 6.39, 33.28], [-4.81, 6.41, 30.26], [-5.1, 9.45, 29.83]], "relaxed_positions_A": [[-5.37, 7.77, 6.55], [-4.06, 5.03, 7.17], [-3.09, 7.37, 7.6], [-5.37, 9.3, 8.57], [-5.39, 6.69, 8.82], [-3.1, 8.78, 9.67], [-7.68, 6.21, 10.04], [-5.38, 8.19, 10.94], [-5.43, 5.64, 11.28], [-3.12, 7.63, 12.17], [-7.8, 5.08, 12.47], [-5.49, 7.07, 13.38], [-4.26, 9.33, 13.72], [-3.14, 6.49, 14.64], [-6.63, 8.77, 14.93], [-5.51, 5.93, 15.85], [-4.37, 8.21, 16.14], [-7.87, 5.38, 17.06], [-6.65, 7.64, 17.4], [-4.34, 9.63, 18.31], [-4.39, 7.08, 18.61], [-6.7, 9.07, 19.52], [-6.76, 6.52, 19.82], [-4.45, 8.51, 20.73], [-4.41, 5.94, 21.07], [-6.73, 7.93, 21.99], [-6.78, 5.38, 22.28], [-4.49, 7.38, 23.18], [-3.34, 9.65, 23.47], [-6.82, 6.87, 24.45], [-5.6, 9.1, 24.76], [-4.49, 6.26, 25.78], [-3.35, 8.54, 25.84], [-6.78, 5.67, 26.99], [-5.74, 8.04, 27.23], [-4.58, 4.62, 27.94], [-6.56, 2.94, 6.55], [-2.86, 9.86, 7.17], [-4.29, 2.54, 7.6], [-6.57, 4.47, 8.57], [-4.2, 11.52, 8.82], [-4.29, 3.95, 9.67], [-6.49, 11.04, 10.04], [-6.57, 3.36, 10.94], [-4.23, 10.47, 11.28], [-4.31, 2.8, 12.17], [-6.6, 9.91, 12.47], [-4.29, 11.9, 13.38], [-5.45, 4.5, 13.72], [-4.34, 1.66, 14.64], [-7.82, 3.94, 14.93], [-4.31, 10.76, 15.85], [-5.56, 3.38, 16.14], [-6.68, 10.21, 17.06], [-5.45, 12.47, 17.4], [-5.53, 4.8, 18.31], [-5.59, 2.25, 18.61], [-7.9, 4.24, 19.52], [-5.56, 11.35, 19.82], [-5.64, 3.68, 20.73], [-3.22, 10.77, 21.07], [-7.92, 3.1, 21.99], [-5.59, 10.21, 22.28], [-5.66, 2.55, 23.17], [-4.51, 4.86, 23.5], [-5.6, 11.66, 24.4], [-6.79, 4.29, 24.71], [-3.25, 11.1, 25.57], [-4.51, 3.7, 25.78], [-5.57, 10.55, 26.84], [-6.89, 3.15, 27.06], [-3.31, 9.99, 27.83], [-0.75, 7.77, 6.55], [0.57, 5.03, 7.17], [1.53, 7.37, 7.6], [-0.75, 9.3, 8.57], [-0.77, 6.69, 8.82], [1.53, 8.78, 9.67], [-3.06, 6.21, 10.04], [-0.76, 8.19, 10.94], [-0.81, 5.64, 11.28], [1.5, 7.63, 12.17], [-3.18, 5.08, 12.47], [-0.86, 7.07, 13.38], [0.36, 9.33, 13.72], [1.48, 6.49, 14.64], [-2.0, 8.77, 14.93], [-0.89, 5.93, 15.85], [0.25, 8.21, 16.14], [-3.25, 5.38, 17.06], [-2.03, 7.64, 17.4], [0.29, 9.63, 18.31], [0.23, 7.08, 18.61], [-2.08, 9.07, 19.52], [-2.13, 6.52, 19.82], [0.18, 8.51, 20.73], [0.21, 5.94, 21.07], [-2.1, 7.93, 21.99], [-2.16, 5.38, 22.28], [0.15, 7.37, 23.2], [1.28, 9.64, 23.49], [-2.25, 6.81, 24.4], [-1.0, 9.05, 24.74], [0.08, 6.28, 25.72], [1.26, 8.52, 25.95], [-2.24, 5.59, 27.04], [-1.23, 8.04, 27.25], [0.09, 4.98, 27.94], [-1.94, 2.94, 6.55], [1.76, 9.86, 7.17], [0.34, 2.54, 7.6], [-1.95, 4.47, 8.57], [-1.96, 1.86, 8.82], [0.33, 3.95, 9.67], [-1.87, 11.04, 10.04], [-1.95, 3.36, 10.94], [-2.0, 0.81, 11.28], [0.31, 2.8, 12.17], [-1.98, 9.91, 12.47], [-2.06, 2.24, 13.38], [-0.83, 4.5, 13.72], [0.29, 1.66, 14.64], [-3.2, 3.94, 14.93], [-2.08, 1.1, 15.85], [-0.94, 3.38, 16.14], [-2.06, 10.21, 17.06], [-3.22, 2.81, 17.4], [-0.91, 4.8, 18.31], [-0.96, 2.25, 18.61], [-3.27, 4.24, 19.52], [-3.33, 1.69, 19.82], [-1.02, 3.68, 20.73], [-0.99, 1.11, 21.07], [-3.3, 3.1, 21.99], [-0.96, 10.21, 22.28], [-1.02, 2.54, 23.17], [0.12, 4.83, 23.52], [-3.36, 1.96, 24.38], [-2.16, 4.24, 24.73], [-1.02, 1.43, 25.6], [0.11, 3.7, 25.86], [-1.02, 10.49, 26.78], [-2.36, 3.08, 27.11], [-1.09, 0.42, 27.91], [-9.99, 7.77, 6.55], [-8.68, 5.03, 7.17], [-7.71, 7.37, 7.6], [-10.0, 9.3, 8.57], [-10.01, 6.69, 8.82], [-7.72, 8.78, 9.67], [-12.31, 6.21, 10.04], [-10.0, 8.19, 10.94], [-10.05, 5.64, 11.28], [-7.74, 7.63, 12.17], [-12.42, 5.08, 12.47], [-10.11, 7.07, 13.38], [-8.88, 9.33, 13.72], [-7.77, 6.49, 14.64], [-11.25, 8.77, 14.93], [-10.13, 5.93, 15.85], [-8.99, 8.21, 16.14], [-12.5, 5.38, 17.06], [-11.27, 7.64, 17.4], [-8.96, 9.63, 18.31], [-9.01, 7.08, 18.61], [-11.33, 9.07, 19.52], [-11.38, 6.52, 19.82], [-9.07, 8.51, 20.73], [-9.04, 5.94, 21.07], [-11.35, 7.93, 21.99], [-11.4, 5.38, 22.28], [-9.07, 7.39, 23.21], [-7.95, 9.65, 23.49], [-11.42, 6.79, 24.4], [-10.21, 9.05, 24.8], [-9.09, 6.34, 25.7], [-7.95, 8.64, 26.03], [-11.42, 5.66, 26.82], [-10.47, 7.95, 27.3], [-9.28, 4.98, 27.88], [-8.8, 12.6, 6.55], [-7.49, 9.86, 7.17], [-6.52, 12.2, 7.6], [-11.19, 4.47, 8.57], [-8.82, 11.52, 8.82], [-8.91, 3.95, 9.67], [-11.11, 11.04, 10.04], [-8.81, 13.02, 10.94], [-8.86, 10.47, 11.28], [-6.55, 12.46, 12.17], [-11.23, 9.91, 12.47], [-8.92, 11.9, 13.38], [-10.08, 4.5, 13.72], [-6.57, 11.32, 14.64], [-10.05, 13.6, 14.93], [-8.94, 10.76, 15.85], [-7.8, 13.05, 16.14], [-11.3, 10.21, 17.06], [-10.08, 12.47, 17.4], [-10.15, 4.8, 18.31], [-7.82, 11.91, 18.61], [-10.13, 13.9, 19.52], [-10.19, 11.35, 19.82], [-7.87, 13.34, 20.73], [-7.84, 10.77, 21.07], [-10.15, 12.76, 21.99], [-10.21, 10.21, 22.28], [-7.9, 12.21, 23.19], [-9.15, 4.85, 23.52], [-10.34, 11.63, 24.42], [-9.05, 13.88, 24.76], [-7.96, 11.21, 25.53], [-9.1, 3.72, 25.86], [-10.26, 10.51, 26.87], [-9.29, 12.9, 27.31], [-7.86, 10.54, 27.84], [-8.36, 12.21, 39.31], [-8.13, 9.1, 39.56], [-8.13, 9.1, 36.4], [-8.35, 12.21, 36.32], [-8.36, 12.19, 33.26], [-8.13, 9.09, 33.29], [-8.17, 8.96, 30.28], [-8.34, 12.15, 30.15], [1.04, 10.14, 39.31], [1.26, 7.03, 39.56], [1.26, 7.03, 36.4], [1.04, 10.14, 36.32], [1.07, 10.14, 33.4], [1.26, 7.03, 33.21], [1.34, 7.08, 30.05], [1.05, 10.15, 30.48], [-11.19, 8.76, 39.31], [-10.97, 5.65, 39.56], [-10.96, 5.65, 36.4], [-11.19, 8.76, 36.32], [-11.19, 8.76, 33.27], [-10.94, 5.66, 33.24], [-11.1, 5.68, 30.12], [-11.23, 8.78, 30.12], [-4.63, 3.24, 39.31], [-2.02, 9.8, 39.56], [-2.02, 9.79, 36.4], [-4.63, 3.24, 36.32], [-4.64, 3.26, 33.3], [-2.02, 9.79, 33.34], [-1.88, 9.8, 30.37], [-4.69, 3.22, 30.26], [-1.8, 6.69, 39.31], [-1.57, 3.58, 39.56], [-1.57, 3.58, 36.4], [-1.79, 6.69, 36.32], [-1.78, 6.69, 33.25], [-1.58, 3.61, 33.29], [-1.68, 3.59, 30.26], [-1.76, 6.67, 29.76], [-7.91, 6.0, 39.31], [-5.3, 12.56, 39.56], [-5.3, 12.56, 36.4], [-7.91, 6.0, 36.32], [-7.91, 5.97, 33.22], [-5.31, 12.54, 33.23], [-5.33, 12.5, 30.13], [-7.85, 5.94, 29.91], [-5.08, 9.45, 39.31], [-4.85, 6.34, 39.56], [-4.85, 6.34, 36.4], [-5.07, 9.45, 36.32], [-5.07, 9.46, 33.24], [-4.85, 6.37, 33.29], [-4.8, 6.37, 30.29], [-5.04, 9.4, 29.93]], "largest_force_eV_per_A": 0.061}, "notes_on_the_results": {"warnings": ["Alone, the slab of RuAl₂ has states deep in its gap, as a face that isn't fully reconstructed does. Its bare levels, the dipole and the work may therefore be far from a real surface's, and so may the line-up where the crystals hardly bond.", "The Fermi level has reached r²SCAN's own valence band, whose carriers hold it back, so the barriers are less sure. The edges are read just behind the relaxed atoms.", "A negative barrier's size isn't reliable, since the edges were corrected after the charge had settled, and the k-mesh misses the band's extremum. It means that there is little or no barrier, and that the other is about the gap.", "YSb has few states at its Fermi level, which its faces, strain or doping can therefore move, and it's calculated without spin–orbit coupling."]}, "run_times": ["structure search with the learned potential PET-MAD and D3 (272 atoms): 361 s on 16 vCPUs (Intel Xeon).", "r²SCAN+rVV10 potentials and edges of a bulk crystal in our DFT code (6 atoms): 6 s on 16 vCPUs (AMD EPYC).", "HSE06 band edges of a bulk crystal in our DFT code (6 atoms): 12 s on 16 vCPUs (Intel Xeon).", "r²SCAN+rVV10 relaxation of a slab in our DFT code, 3 runs (56 to 272 atoms): 52 to 873 s each on 16 vCPUs (AMD EPYC, Intel Xeon).", "r²SCAN+rVV10 single point of a slab in our DFT code, 2 runs (216 to 272 atoms): 250 to 491 s each on 60 vCPUs (AMD EPYC, Intel Xeon).", "r²SCAN+rVV10 single point of a slab in our DFT code (56 atoms): 127 s on 16 vCPUs (Intel Xeon)."]}